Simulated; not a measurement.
{"formula": "Na2GdIO6", "space_group": "P2_1/c", "property": "effective masses", "method": {"name": "r²SCAN without spin–orbit coupling or phonons, as the bare bands' conductivity masses, averaged over each edge's carriers at 300 K", "program": "The DFT code and BoltzTraP2 26.3.1", "known_error": "We have no test on magnets or on bands as narrow as its holes', whose masses depend strongly on the functional, and whose real carriers often hop as small polarons."}, "notes": ["A carrier's mass is the harmonic mean over directions.", "The distance to the next band is the least at one k-point, among the states within 0.1 eV of the edge.", "The moments are held in their order, which a real crystal may have lost at 300 K. Another order, even of nearly the same energy, can halve or double a heavy mass.", "Coordinates of k are in the reciprocal axes of the conventional cell.", "The remaining notes are on the crystal's structure and ground state.", "The gap in r²SCAN is typically 20 to 30% too narrow, by our tests.", "r²SCAN can choose the wrong magnetic order, or give one to a crystal that really has none."], "caution": "Some of these results are doubtful; see the notes after them.", "structure": {"cell": {"a": 5.602, "b": 5.728, "c": 9.764, "beta": 124.84}, "sites": [["Na", "4e", 0.2578, 0.0396, 0.7486], ["Gd", "2a", 0, 0, 0], ["I", "2d", 0.5, 0, 0.5], ["O", "4e", 0.1829, 0.0329, 0.276], ["O", "4e", 0.2731, 0.6818, 0.0446], ["O", "4e", 0.3787, 0.2295, 0.0532]], "relaxed_in": "r²SCAN", "starting_structure": "a guess, made by putting other elements into another crystal's structure, and relaxing or resizing it with learned potentials"}, "values": {"electron_mass_mₑ": 0.77, "electron_masses_by_direction_mₑ": {"along b": 0.71, "at 2° from a": 0.76, "at 2° from the normal to the ab plane": 0.84}, "electron_density_of_states_mass_mₑ": 1.2, "effective_density_of_conduction_states_at_300_K_per_cm3": 3.3e+19, "conduction_bottom_at": "zone-boundary point k = (0.5, 0.5, −0.5)", "distance_to_the_next_conduction_band_of_its_spin_eV": 0.06, "hole_mass_mₑ": 4.4, "hole_masses_by_direction_mₑ": {"at 18° from the normal to the ab plane": 3.5, "along b": 4.1, "at 18° from a": 6.5}, "hole_density_of_states_mass_mₑ": 8.0, "effective_density_of_valence_states_at_300_K_per_cm3": 5.6e+20, "valence_top_at": "zone-boundary point k = (0, 0.5, 0.5)", "distance_to_the_next_valence_band_of_its_spin_eV": 0.01}, "ground_state": {"method": "r²SCAN", "program": "dft", "energy_above_hull_meV_per_atom": 0, "magnetic_order": "antiferromagnetic", "kind_of_order_is_decided_in_this_method": false}, "notes_on_the_results": {"notes": ["HSE06 puts the conduction bottom at Γ, so the electrons' masses may differ from these.", "The remaining notes are on the crystal's structure and ground state.", "The magnetic order is undecided, since the lowest states are too close to rank with confidence.", "The gap depends on the order: in r²SCAN and on the same k-points, another state, with a net moment of 7.0 μB per formula unit, has a gap that is 0.16 eV narrower."]}, "run_times": {"this_property": ["r²SCAN single point with band energies, 5 runs (20 atoms, 150 k-points, spin-polarised): from 69 s (bands at 260 k-points) to 1.8 min (bands at 320 k-points) on 16 vCPUs (Intel Xeon), summing to 6.7 min.", "BoltzTraP2, band interpolation and Boltzmann transport (20 atoms, 16 bands, 619 irreducible k-points): 14 s on 4 vCPUs (AMD EPYC).", "Together these used 1.8 vCPU-hours."]}}